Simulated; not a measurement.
{"formula": "Sr7CaPt2O12", "space_group": "R32", "property": "lattice thermal conductivity", "of": {"temperature_K": 300}, "method": {"name": "the phonons' Boltzmann equation with three-phonon, four-phonon and isotope scattering, and wave-like tunnelling between branches, on forces from r²SCAN", "program": "The DFT code, phono3py 4.13 and FourPhonon 1.3, with our own scripts for the force constants", "known_error": "In our test of r²SCAN near 300 K on 44 crystals that are bonded in three dimensions, it lay typically 13% above single crystals' measured values and 50% above polycrystals', and one in ten was off by a factor of 2."}, "notes": ["Sr and Ca are ordered here on sites with like surroundings, over which a real sample may mix them at random. The conductivity is the ordered model's. Scattering by disorder is left out, so the disordered alloy's may be several times lower, above all where it mixes unlike masses.", "The conductivity is a mean over directions, for the perfect lattice as it is at 0 K, whether or not that survives to this temperature.", "The force constants were fitted to the forces in 64 randomly displaced supercells, with Born charges found by perturbation theory with r²SCAN.", "The strongest bonds set the cubic forces' share, which says little of a loosely held atom.", "The carriers' medians are weighted by the heat that each mode carries, and that of the free path needn't be the product of the other two. These medians follow whichever modes still carry the heat, so more scattering can raise them.", "Branches are counted from the lowest at each wavevector.", "The phonons' mesh has 375 wavevectors, and a listed mode's share of the heat is that of all its equivalent wavevectors together. The modes nearest Γ also stand for the longer waves that the mesh misses, so their shares, and those of the lowest frequencies, depend on the mesh.", "Tunnelling between branches is in the conductivity, and is left out of the shares of the heat and of the medians.", "An element's sites are numbered in the order in which the structure lists them.", "Wavevectors q are in the reciprocal axes of the conventional cell.", "The values leave out spin–orbit coupling.", "The remaining notes are on the crystal's structure and ground state.", "In our tests on compounds of Rh, Ir, Pd, Pt or Au with oxygen or a halogen, the gap in r²SCAN was typically 30 to 50% narrower than HSE06's, which may itself be too wide."], "structure": {"cell": {"a": 9.743, "c": 11.711}, "sites": [["Sr", "3a", 0, 0, 0], ["Sr", "9d", 0.3672, 0, 0], ["Sr", "9e", 0.635, 0, 0.5], ["Ca", "3b", 0, 0, 0.5], ["Pt", "6c", 0, 0, 0.2536], ["O", "18f", 0.0256, 0.1838, 0.1513], ["O", "18f", 0.0254, 0.8441, 0.6425]], "relaxed_in": "r²SCAN", "starting_structure": "a guess, made by putting other elements into another crystal's structure, and relaxing or resizing it with learned potentials"}, "values": {"conductivity_W_per_m_K": 4.0, "conductivity_by_axis_W_per_m_K": {"a": 3.7, "b": 3.7, "c": 4.7}, "isotopically_pure_conductivity_W_per_m_K": 4.0, "conductivity_in_100_nm_grains_W_per_m_K": 2.9, "conductivity_by_axis_within_one_100_nm_grain_W_per_m_K": {"a": 2.7, "b": 2.7, "c": 3.4}, "frequency_below_which_heat_is_carried_in_100_nm_grains_cm-1": {"50%": 73, "90%": 153}, "percent_of_heat_by_the_lowest_three_branches_in_100_nm_grains": 67, "lattice_thermal_diffusivity_mm2_per_s": 1.7, "isochoric_heat_capacity_MJ_per_m3_K": 2.37, "heat_carriers": {"median_free_path_nm": 30, "median_speed_km_per_s": 2.8, "median_lifetime_ps": 8.8, "percent_of_heat_capacity_that_carries_half_the_heat": 0.82}, "frequency_below_which_heat_is_carried_cm-1": {"50%": 58, "90%": 133}, "percent_of_heat_by_frequency_cm-1": {"0 to 40": 23, "40 to 60": 28, "60 to 80": 19, "80 to 100": 13, "100 to 120": 4, "120 to 140": 4, "140 to 160": 2, "160 to 180": 2, "over 180": 5}, "percent_of_heat_by_branch": {"1": 22, "2": 25, "3": 29, "4": 6, "5": 3, "6": 1, "7 to 66": 15}, "modes_that_carry_the_most_heat": [{"branch": 3, "at": "q = (1/5, 0, 0)", "equivalent_wavevectors": 6, "frequency_cm-1": 41, "speed_km_per_s": 5.1, "lifetime_ps": 22, "percent_of_heat": 6.2}, {"branch": 3, "at": "q = (0, 0, 1/5)", "equivalent_wavevectors": 2, "frequency_cm-1": 34, "speed_km_per_s": 5.8, "lifetime_ps": 46, "percent_of_heat": 4.1}, {"branch": 1, "at": "q = (1/5, 0, 0)", "equivalent_wavevectors": 6, "frequency_cm-1": 22, "speed_km_per_s": 2.8, "lifetime_ps": 42, "percent_of_heat": 3.7}, {"branch": 3, "at": "q = (0, 1/5, 1/5)", "equivalent_wavevectors": 6, "frequency_cm-1": 51, "speed_km_per_s": 5.1, "lifetime_ps": 14, "percent_of_heat": 3.3}, {"branch": 3, "at": "q = (1/5, 0, 1/5)", "equivalent_wavevectors": 6, "frequency_cm-1": 53, "speed_km_per_s": 5.2, "lifetime_ps": 13, "percent_of_heat": 3.0}, {"branch": 2, "at": "q = (1/5, 0, 0)", "equivalent_wavevectors": 6, "frequency_cm-1": 25, "speed_km_per_s": 3.1, "lifetime_ps": 26, "percent_of_heat": 2.8}, {"branch": 2, "at": "q = (0, 1/5, 1/5)", "equivalent_wavevectors": 6, "frequency_cm-1": 31, "speed_km_per_s": 3.2, "lifetime_ps": 31, "percent_of_heat": 2.8}, {"branch": 2, "at": "q = (1/5, 0, 1/5)", "equivalent_wavevectors": 6, "frequency_cm-1": 31, "speed_km_per_s": 3.1, "lifetime_ps": 29, "percent_of_heat": 2.6}], "heat_capacity_weighted_anharmonic_linewidth_percent_of_frequency": 1.8, "cubic_forces_at_classical_thermal_displacements_percent_of_harmonic": 16, "four_phonon_percent_of_heat_carrying_phonons_scattering": 4, "tunnelling_percent_of_conductivity": 9}, "ground_state": {"method": "r²SCAN", "program": "dft", "energy_above_hull_meV_per_atom": 2, "magnetic_order": "none"}, "notes_on_the_results": {"notes": ["The conductivity would be 4% higher without four-phonon scattering, and unchanged in the relaxation-time approximation.", "Our own correction for the longest sound waves, which phono3py's mesh samples poorly, gives 13% of the conductivity.", "The grains' walls are taken to scatter every phonon. The conductivity in grains includes 0.37 W/(m K) of tunnelling, which was calculated again with the walls' scattering added to the modes' widths. The values by axis within one grain include tunnelling.", "Tunnelling isn't calculated again for the mean values without four-phonon scattering and with one isotope of each element, but is held at 0.37 W/(m K).", "By the fitted force constants, the lowest optical mode at Γ is 97 cm⁻¹, moving the atoms mostly perpendicular to c, with 74% of its kinetic energy on Sr (39% on Sr1 and 30% on Sr2) and 14% on O; and the lowest mode of the waves that double the cell, at q = (1/2, 0, 1/2), is 64 cm⁻¹, moving the atoms mostly perpendicular to c, with 68% of its kinetic energy on Sr (25% on Sr2 and 22% on Sr1), 20% on Pt and 12% on O. A mode can be low because its atoms are heavy, so these shares needn't show which atom is held most loosely.", "A separate calculation of its harmonic spectrum, by frozen waves, found no imaginary mode at its own wavevectors."]}, "run_times": {"this_property": ["Drawing of randomly displaced supercells: 2 s on 4 vCPUs (AMD EPYC).", "r²SCAN single point, 52 runs: from 8 s (110 atoms, 2 k-points) to 44 s (110 atoms, 2×2×2 k-mesh) on 16 vCPUs, summing to 14 min.", "r²SCAN single point, 16 runs: from 24 s to 31 s (both of those: 66 atoms, 4 k-points) on 4 vCPUs (AMD EPYC), summing to 7.5 min.", "r²SCAN DFPT permittivity and Born charges with their ground state (22 atoms, 54 k-points, further k-points of its own for the field's response): 13 s on 16 vCPUs (AMD EPYC).", "phono3py and FourPhonon, phonon Boltzmann transport with three-phonon scattering and randomly sampled four-phonon processes, after a fit of force constants to given forces (22 atoms, 375 three-phonon q-points): 4.3 min on 16 vCPUs (AMD EPYC).", "Together these used 5.5 vCPU-hours."]}}